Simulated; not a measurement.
{"formula": "HfNbRh6", "space_group": "P4/mmm", "property": "Bader charges", "method": {"name": "r²SCAN, with Bader's analysis of the density", "program": "our DFT code", "known_error": "In our tests on over 100 crystals, our DFT code's and VASP's mean charges of an element differed by 0.01 e in the median, and by about 0.3 e at most, in perchlorates, where our DFT code's match a calculation with all the electrons."}, "notes": ["A Bader charge is not an oxidation state: in a salt it's usually smaller, and in an alloy it also counts how the atoms share the space.", "Our own script averages the atoms' charges, and gives any maximum of the density on a bond between two like atoms of a non-metal or metalloid to those atoms.", "Electrons between the atoms, as in an electride, count as an atom's unless the density has a maximum there.", "The values leave out spin–orbit coupling."], "structure": {"cell": {"a": 5.505, "c": 3.885}, "sites": [["Hf", "1a", 0, 0, 0], ["Nb", "1c", 0.5, 0.5, 0], ["Rh", "2f", 0, 0.5, 0], ["Rh", "4k", 0.2541, 0.2541, 0.5]], "relaxed_in": "r²SCAN", "starting_structure": "a guess, made by putting other elements into another crystal's structure, and relaxing or resizing it with learned potentials"}, "values": {"mean_charges_e": {"Hf": 1.78, "Nb": 1.5, "Rh": -0.55}, "mean_basin_volumes_Å3": {"Hf": 11.6, "Nb": 11.9, "Rh": 15.7}}, "ground_state": {"method": "r²SCAN", "program": "our DFT code", "energy_above_hull_meV_per_atom": 0, "magnetic_order": "none"}, "run_times": {"this_property": ["Our DFT code, r²SCAN single point with Bader charges (8 atoms, 784 k-points): 32 s on 4 vCPUs (AMD EPYC)."]}}